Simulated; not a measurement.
{"series": "Thermal ALD from Mo((CH3)3CN)2(N(CH3)2)2 and HCOOH", "what_changes": "the film or its face", "about": "These values are gathered from the members' own records, and the series may have further members that aren't given here. A pair of members is compared in the methods that have both. The methods disagree on it if two put it in opposite orders, each by more than any stated margin, and it's otherwise too close to tell if one is within that margin. Signs are counted likewise. A percentage is null where the mean size is within the margin. Agreement between methods doesn't show that they're right.", "quantities": [{"quantity": "the lowest temperature at which the film grows, limited or not, in K", "methods_and_checks": ["Our own mean-field simulations of thermal ALD on one face of the film, every 25 °C from 50 to 650 °C, with rate constants from plane-wave DFT: rev-vdW-DF2's structures and vibrations, and each functional's single points. Doses are 10 Pa of the precursor for 2 s and 100 Pa of each co-reactant for 10 s. optB88-vdW is close kin to rev-vdW-DF2, and RPBE has no dispersion, which can give a molecule a false barrier to landing. The model has only the film's own surface and buries free carbon only where a quantity says so, so it can miss the decomposition that ends a real window. It assumes that by-products never return, so that an uphill cycle can run, that a dose of Si or B limits itself, and that just one layer of a compound film can react in a cycle, and mixes freely. It also assumes that H and a co-reactant's own species don't crowd the precursor's, though in DFT's layers they do. Many windows rest on that, so a note gives rev-vdW-DF2's value with shared crowding where it differs. Each cycle has its own list of steps, whose choice can change a carbon-bearing precursor's growth hundreds of times, and decide whether there is any. A full layer can jam, since a step's products need their whole size in it, which can give a false lack of growth. Growth can be very sensitive to those sizes: making one residue 7% smaller cut one cycle's a hundredfold, and giving fragments that differ only in H their own sizes, in place of one, moved some onsets by over 200 K, in several functionals alike. Growth counts as the film's where it's near its composition, the precursor doesn't go on depositing with its residues, and no one foreign solid stays favoured, with over one atom a nm² of its foreign elements on the face, through all the doses (in unlimited growth, the precursor's) of the last cycle, or of most of the last ones where they swing. One usually is after some dose, so a real film may be impure. Growth doesn't count as self-limited where a longer dose of the precursor, or of a co-reactant with Al or Zn, was found to raise the deposit steeply, to several layers. All four functionals put every checked deposition from a halide, a carbonyl or RuO4 too far uphill, by about half of its enthalpy's mean size, so a lack of growth, or etching, may be false even where they agree. This model missed our pass mark against published processes (70% of each outcome right, and temperatures within 50 K, better than guessing their median and 75% in order). So did an earlier version, whose cases guided its changes. It ran at its own doses, on flat faces, and is fitted to no case, but wasn't built blind to any. Growth counted, self-limited or not, at any temperature that the paper tried, unless one foreign solid stayed favoured. The figures are rev-vdW-DF2's. Its new cases are too few for a pass. Of 6 processes that grew the metal, it grew it in 3, but all of those are just old cases with one more dose. In 6 that grew an oxide or a nitride, it grew no metal, but nothing else either. For 7 precursors, its temperatures of decomposition were a mean 219 K from the published ones (42% of the absolute temperature; +162 K with its sign), or 120 K (23%; +40 K) if their carbon can become graphite, against 85 K for guessing their median. Many of the published ones are only upper bounds, and one is disputed. On the old cases, which are no test of the changes, it grew the metal in 19 of the 24 that did (RPBE in 4, and rev-vdW-DF2 in 2 if every adsorbate crowds every other), and wrongly in 3 of the 11 that didn't. It was off by 78 K (16%; +58 K) in 18 lowest reported temperatures of growth, against 47 K for guessing, and by 267 K (50%; +255 K) in 8 of decomposition, or 126 K (24%; +37 K) with graphite, against 86 K. Temperatures outside 50 to 650 °C count as those ends, and without graphite 9 of the 15 precursors didn't decompose below 650 °C. Most of the processes that grew the metal burn the ligands of Ru, Rh or Ir, and none confirms the model's growth from a chloride, or of a silicide or an aluminide. The model also missed our pass mark on published processes for Co, Cu, Ni, Pt, W and four nitrides, with no silicide or aluminide among them. They were listed beforehand, but the model was then changed after runs on closely related cycles, and a few weren't calculated. In rev-vdW-DF2 it grew the metal in 13 of 15 that did (7 if every adsorbate crowds every other, and 4 in RPBE), though two of those were only a Cu precursor's own decomposition. The count stayed at 13 until more of nitrogen's steps were added, which made it 14, but that came after these results had been seen, so the gain is no test. It grew the metal in just 2 of 12 more that had been set aside as poorer tests. It grew a conducting nitride in 2 of 10 that did, and only from 450 °C. Of 28 that gave an oxide, another nitride or nothing, it wrongly grew the conductor in 11 (4 with that crowding), and nothing in 14. With O₂ or O₃ as the only co-reactant, all 12 processes of Co, Cu, Ni and W really gave oxides, but it gave the metal in 7. It was off by a mean 122 K (23% of the absolute temperature; +89 K with its sign) in 11 lowest reported temperatures of growth, most of all on the nitrides, against 79 K for guessing their median. In 11 temperatures of decomposition, many only bounds and none on Cu or Ni, it was off by 264 K (51%; +264 K), or 135 K (26%; +84 K) with graphite, against 66 K. Those figures count as 650 °C the 2 that didn't grow below that, and the 7 that didn't decompose (1 with graphite)."], "members": [{"member": "Mo(110)", "note": "None up to 923 K in RPBE. With shared crowding, none. At 550 °C rev-vdW-DF2 favours solid MoC after Mo((CH3)3CN)2(N(CH3)2)2, by 0.26 eV an atom; and MoO2 after HCOOH, by 0.64 eV an atom. The model keeps such atoms on top, for another dose to remove, so a real film may be less pure, or that solid. The precursor's carbon has no sink in the model's main runs, so any that stays shuts the face, and limits the growth by assumption. A lack of deposition by the precursor alone, or a window's upper end, is therefore no sign that it's stable. In the other limit, if its carbon can also become graphite with no barrier, which may be too easy, the precursor alone first goes on depositing at 550 °C in rev-vdW-DF2. Only bare C atoms and chains become graphite, so any other fragments can jam the face, and delay that by over 100 K. Near or below the simulated amounts of O*, DFT's layers rebuild the face or react, so their saturation is unsure, and a real face may go on reacting.", "rev-vdW-DF2": 823.0, "r²SCAN+rVV10": 898.0, "optB88-vdW": 848.0}, {"member": "Mo(111)", "note": "None up to 923 K in RPBE. With shared crowding, none. The cycles already deposit from 498 K in rev-vdW-DF2 (solid Mo2C), 523 K in r²SCAN+rVV10 (solid MoC) and 448 K in optB88-vdW (solid MoO2), and only the favouring of that solid keeps this from counting. How much of it would form wasn't calculated. The precursor's carbon has no sink in the model's main runs, so any that stays shuts the face, and limits the growth by assumption. A lack of deposition by the precursor alone, or a window's upper end, is therefore no sign that it's stable. In the other limit, if its carbon can also become graphite with no barrier, which may be too easy, the precursor alone first goes on depositing at 225 °C in rev-vdW-DF2. Only bare C atoms and chains become graphite, so any other fragments can jam the face, and delay that by over 100 K. At 225 to 250 °C in optB88-vdW the cycles don't settle, but swing, and their mean is given. Such swings need the model's uniform layer, and may not be real. Near or below the simulated amounts of N* and O*, DFT's layers rebuild the face or react, so their saturation is unsure, and a real face may go on reacting.", "rev-vdW-DF2": 823.0, "r²SCAN+rVV10": 823.0, "optB88-vdW": 873.0}, {"member": "Mo(321)", "note": "None up to 923 K in RPBE. With shared crowding, none. The cycles already deposit from 573 K in rev-vdW-DF2 (solid MoO2), 598 K in r²SCAN+rVV10 (solid MoO2) and 598 K in optB88-vdW (solid MoO2), and only the favouring of that solid keeps this from counting. How much of it would form wasn't calculated. At 400 °C rev-vdW-DF2 favours solid MoC after Mo((CH3)3CN)2(N(CH3)2)2, by 0.27 eV an atom; and MoO2 after HCOOH, by 0.60 eV an atom. The model keeps such atoms on top, for another dose to remove, so a real film may be less pure, or that solid. In the model all sites are alike, and each fragment and top has the best place that was found, so on this face every site can act as the step's edge, and the terraces have no paths of their own. The precursor's carbon has no sink in the model's main runs, so any that stays shuts the face, and limits the growth by assumption. A lack of deposition by the precursor alone, or a window's upper end, is therefore no sign that it's stable. In the other limit, if its carbon can also become graphite with no barrier, which may be too easy, the precursor alone first goes on depositing at 325 °C in rev-vdW-DF2. Only bare C atoms and chains become graphite, so any other fragments can jam the face, and delay that by over 100 K. Near or below the simulated amounts of C* and O*, DFT's layers rebuild the face or react, so their saturation is unsure, and a real face may go on reacting.", "rev-vdW-DF2": 648.0, "r²SCAN+rVV10": 673.0, "optB88-vdW": 648.0}], "agreement": {"margin": 25.0, "all methods": {"on_each_member's_sign": {"agree": 3, "disagree": 0}, "on_each_pair's_order": {"agree": 2, "disagree": 0, "too_close_to_tell": 1}}, "r²SCAN+rVV10 against rev-vdW-DF2": {"on_each_member's_sign": {"agree": 3, "disagree": 0}, "on_each_pair's_order": {"agree": 2, "disagree": 0, "too_close_to_tell": 1}, "mean_difference": 33.3, "mean_absolute_difference_as_percent_of_the_mean_size": 4.4, "mean_absolute_difference_in_changes_between_members_as_percent_of_their_mean_size": 42.9}, "optB88-vdW against rev-vdW-DF2": {"on_each_member's_sign": {"agree": 3, "disagree": 0}, "on_each_pair's_order": {"agree": 2, "disagree": 0, "too_close_to_tell": 1}, "mean_difference": 25.0, "mean_absolute_difference_as_percent_of_the_mean_size": 3.3, "mean_absolute_difference_in_changes_between_members_as_percent_of_their_mean_size": 28.6}}}, {"quantity": "the lowest temperature at which one dose of the precursor by itself leaves a C atom a nm² in broken ligands, in K", "methods_and_checks": ["Our own mean-field simulations of thermal ALD on one face of the film, every 25 °C from 50 to 650 °C, with rate constants from plane-wave DFT: rev-vdW-DF2's structures and vibrations, and each functional's single points. Doses are 10 Pa of the precursor for 2 s and 100 Pa of each co-reactant for 10 s. optB88-vdW is close kin to rev-vdW-DF2, and RPBE has no dispersion, which can give a molecule a false barrier to landing. The model has only the film's own surface and buries free carbon only where a quantity says so, so it can miss the decomposition that ends a real window. It assumes that by-products never return, so that an uphill cycle can run, that a dose of Si or B limits itself, and that just one layer of a compound film can react in a cycle, and mixes freely. It also assumes that H and a co-reactant's own species don't crowd the precursor's, though in DFT's layers they do. Many windows rest on that, so a note gives rev-vdW-DF2's value with shared crowding where it differs. Each cycle has its own list of steps, whose choice can change a carbon-bearing precursor's growth hundreds of times, and decide whether there is any. A full layer can jam, since a step's products need their whole size in it, which can give a false lack of growth. Growth can be very sensitive to those sizes: making one residue 7% smaller cut one cycle's a hundredfold, and giving fragments that differ only in H their own sizes, in place of one, moved some onsets by over 200 K, in several functionals alike. Growth counts as the film's where it's near its composition, the precursor doesn't go on depositing with its residues, and no one foreign solid stays favoured, with over one atom a nm² of its foreign elements on the face, through all the doses (in unlimited growth, the precursor's) of the last cycle, or of most of the last ones where they swing. One usually is after some dose, so a real film may be impure. Growth doesn't count as self-limited where a longer dose of the precursor, or of a co-reactant with Al or Zn, was found to raise the deposit steeply, to several layers. All four functionals put every checked deposition from a halide, a carbonyl or RuO4 too far uphill, by about half of its enthalpy's mean size, so a lack of growth, or etching, may be false even where they agree. This model missed our pass mark against published processes (70% of each outcome right, and temperatures within 50 K, better than guessing their median and 75% in order). So did an earlier version, whose cases guided its changes. It ran at its own doses, on flat faces, and is fitted to no case, but wasn't built blind to any. Growth counted, self-limited or not, at any temperature that the paper tried, unless one foreign solid stayed favoured. The figures are rev-vdW-DF2's. Its new cases are too few for a pass. Of 6 processes that grew the metal, it grew it in 3, but all of those are just old cases with one more dose. In 6 that grew an oxide or a nitride, it grew no metal, but nothing else either. For 7 precursors, its temperatures of decomposition were a mean 219 K from the published ones (42% of the absolute temperature; +162 K with its sign), or 120 K (23%; +40 K) if their carbon can become graphite, against 85 K for guessing their median. Many of the published ones are only upper bounds, and one is disputed. On the old cases, which are no test of the changes, it grew the metal in 19 of the 24 that did (RPBE in 4, and rev-vdW-DF2 in 2 if every adsorbate crowds every other), and wrongly in 3 of the 11 that didn't. It was off by 78 K (16%; +58 K) in 18 lowest reported temperatures of growth, against 47 K for guessing, and by 267 K (50%; +255 K) in 8 of decomposition, or 126 K (24%; +37 K) with graphite, against 86 K. Temperatures outside 50 to 650 °C count as those ends, and without graphite 9 of the 15 precursors didn't decompose below 650 °C. Most of the processes that grew the metal burn the ligands of Ru, Rh or Ir, and none confirms the model's growth from a chloride, or of a silicide or an aluminide. The model also missed our pass mark on published processes for Co, Cu, Ni, Pt, W and four nitrides, with no silicide or aluminide among them. They were listed beforehand, but the model was then changed after runs on closely related cycles, and a few weren't calculated. In rev-vdW-DF2 it grew the metal in 13 of 15 that did (7 if every adsorbate crowds every other, and 4 in RPBE), though two of those were only a Cu precursor's own decomposition. The count stayed at 13 until more of nitrogen's steps were added, which made it 14, but that came after these results had been seen, so the gain is no test. It grew the metal in just 2 of 12 more that had been set aside as poorer tests. It grew a conducting nitride in 2 of 10 that did, and only from 450 °C. Of 28 that gave an oxide, another nitride or nothing, it wrongly grew the conductor in 11 (4 with that crowding), and nothing in 14. With O₂ or O₃ as the only co-reactant, all 12 processes of Co, Cu, Ni and W really gave oxides, but it gave the metal in 7. It was off by a mean 122 K (23% of the absolute temperature; +89 K with its sign) in 11 lowest reported temperatures of growth, most of all on the nitrides, against 79 K for guessing their median. In 11 temperatures of decomposition, many only bounds and none on Cu or Ni, it was off by 264 K (51%; +264 K), or 135 K (26%; +84 K) with graphite, against 66 K. Those figures count as 650 °C the 2 that didn't grow below that, and the 7 that didn't decompose (1 with graphite)."], "members": [{"member": "Mo(110)", "note": "None up to 923 K in RPBE. Perhaps lower in rev-vdW-DF2, r²SCAN+rVV10 and optB88-vdW. The precursor's carbon has no sink in the model's main runs, so any that stays shuts the face, and limits the growth by assumption. A lack of deposition by the precursor alone, or a window's upper end, is therefore no sign that it's stable. In the other limit, if its carbon can also become graphite with no barrier, which may be too easy, the precursor alone first goes on depositing at 550 °C in rev-vdW-DF2. Only bare C atoms and chains become graphite, so any other fragments can jam the face, and delay that by over 100 K.", "rev-vdW-DF2": 323.0, "r²SCAN+rVV10": 323.0, "optB88-vdW": 323.0}, {"member": "Mo(111)", "note": "None up to 923 K in RPBE. Perhaps lower in rev-vdW-DF2, r²SCAN+rVV10 and optB88-vdW. The precursor's carbon has no sink in the model's main runs, so any that stays shuts the face, and limits the growth by assumption. A lack of deposition by the precursor alone, or a window's upper end, is therefore no sign that it's stable. In the other limit, if its carbon can also become graphite with no barrier, which may be too easy, the precursor alone first goes on depositing at 225 °C in rev-vdW-DF2. Only bare C atoms and chains become graphite, so any other fragments can jam the face, and delay that by over 100 K. Near or below the simulated amounts of N*, DFT's layers rebuild the face or react, so their saturation is unsure, and a real face may go on reacting.", "rev-vdW-DF2": 323.0, "r²SCAN+rVV10": 323.0, "optB88-vdW": 323.0}, {"member": "Mo(321)", "note": "Perhaps lower in rev-vdW-DF2, r²SCAN+rVV10, optB88-vdW and RPBE. In the model all sites are alike, and each fragment and top has the best place that was found, so on this face every site can act as the step's edge, and the terraces have no paths of their own. The precursor's carbon has no sink in the model's main runs, so any that stays shuts the face, and limits the growth by assumption. A lack of deposition by the precursor alone, or a window's upper end, is therefore no sign that it's stable. In the other limit, if its carbon can also become graphite with no barrier, which may be too easy, the precursor alone first goes on depositing at 325 °C in rev-vdW-DF2. Only bare C atoms and chains become graphite, so any other fragments can jam the face, and delay that by over 100 K. Near or below the simulated amounts of C*, DFT's layers rebuild the face or react, so their saturation is unsure, and a real face may go on reacting.", "rev-vdW-DF2": 323.0, "r²SCAN+rVV10": 323.0, "optB88-vdW": 323.0, "RPBE": 323.0}], "agreement": {"margin": 25.0, "all methods but RPBE": {"on_each_member's_sign": {"agree": 3, "disagree": 0}, "on_each_pair's_order": {"agree": 0, "disagree": 0, "too_close_to_tell": 3}}, "all methods": {"on_each_member's_sign": {"agree": 3, "disagree": 0}, "on_each_pair's_order": {"agree": 0, "disagree": 0, "too_close_to_tell": 3}}, "r²SCAN+rVV10 against rev-vdW-DF2": {"on_each_member's_sign": {"agree": 3, "disagree": 0}, "on_each_pair's_order": {"agree": 0, "disagree": 0, "too_close_to_tell": 3}, "mean_difference": 0.0, "mean_absolute_difference_as_percent_of_the_mean_size": 0.0, "mean_absolute_difference_in_changes_between_members_as_percent_of_their_mean_size": null}, "optB88-vdW against rev-vdW-DF2": {"on_each_member's_sign": {"agree": 3, "disagree": 0}, "on_each_pair's_order": {"agree": 0, "disagree": 0, "too_close_to_tell": 3}, "mean_difference": 0.0, "mean_absolute_difference_as_percent_of_the_mean_size": 0.0, "mean_absolute_difference_in_changes_between_members_as_percent_of_their_mean_size": null}}}, {"quantity": "the lowest temperature at which the precursor by itself goes on depositing if its carbon can also become graphite with no barrier, in K", "methods_and_checks": ["Our own mean-field simulations of thermal ALD on one face of the film, every 25 °C from 50 to 650 °C, with rate constants from plane-wave DFT: rev-vdW-DF2's structures and vibrations, and each functional's single points. Doses are 10 Pa of the precursor for 2 s and 100 Pa of each co-reactant for 10 s. optB88-vdW is close kin to rev-vdW-DF2, and RPBE has no dispersion, which can give a molecule a false barrier to landing. The model has only the film's own surface and buries free carbon only where a quantity says so, so it can miss the decomposition that ends a real window. It assumes that by-products never return, so that an uphill cycle can run, that a dose of Si or B limits itself, and that just one layer of a compound film can react in a cycle, and mixes freely. It also assumes that H and a co-reactant's own species don't crowd the precursor's, though in DFT's layers they do. Many windows rest on that, so a note gives rev-vdW-DF2's value with shared crowding where it differs. Each cycle has its own list of steps, whose choice can change a carbon-bearing precursor's growth hundreds of times, and decide whether there is any. A full layer can jam, since a step's products need their whole size in it, which can give a false lack of growth. Growth can be very sensitive to those sizes: making one residue 7% smaller cut one cycle's a hundredfold, and giving fragments that differ only in H their own sizes, in place of one, moved some onsets by over 200 K, in several functionals alike. Growth counts as the film's where it's near its composition, the precursor doesn't go on depositing with its residues, and no one foreign solid stays favoured, with over one atom a nm² of its foreign elements on the face, through all the doses (in unlimited growth, the precursor's) of the last cycle, or of most of the last ones where they swing. One usually is after some dose, so a real film may be impure. Growth doesn't count as self-limited where a longer dose of the precursor, or of a co-reactant with Al or Zn, was found to raise the deposit steeply, to several layers. All four functionals put every checked deposition from a halide, a carbonyl or RuO4 too far uphill, by about half of its enthalpy's mean size, so a lack of growth, or etching, may be false even where they agree. This model missed our pass mark against published processes (70% of each outcome right, and temperatures within 50 K, better than guessing their median and 75% in order). So did an earlier version, whose cases guided its changes. It ran at its own doses, on flat faces, and is fitted to no case, but wasn't built blind to any. Growth counted, self-limited or not, at any temperature that the paper tried, unless one foreign solid stayed favoured. The figures are rev-vdW-DF2's. Its new cases are too few for a pass. Of 6 processes that grew the metal, it grew it in 3, but all of those are just old cases with one more dose. In 6 that grew an oxide or a nitride, it grew no metal, but nothing else either. For 7 precursors, its temperatures of decomposition were a mean 219 K from the published ones (42% of the absolute temperature; +162 K with its sign), or 120 K (23%; +40 K) if their carbon can become graphite, against 85 K for guessing their median. Many of the published ones are only upper bounds, and one is disputed. On the old cases, which are no test of the changes, it grew the metal in 19 of the 24 that did (RPBE in 4, and rev-vdW-DF2 in 2 if every adsorbate crowds every other), and wrongly in 3 of the 11 that didn't. It was off by 78 K (16%; +58 K) in 18 lowest reported temperatures of growth, against 47 K for guessing, and by 267 K (50%; +255 K) in 8 of decomposition, or 126 K (24%; +37 K) with graphite, against 86 K. Temperatures outside 50 to 650 °C count as those ends, and without graphite 9 of the 15 precursors didn't decompose below 650 °C. Most of the processes that grew the metal burn the ligands of Ru, Rh or Ir, and none confirms the model's growth from a chloride, or of a silicide or an aluminide. The model also missed our pass mark on published processes for Co, Cu, Ni, Pt, W and four nitrides, with no silicide or aluminide among them. They were listed beforehand, but the model was then changed after runs on closely related cycles, and a few weren't calculated. In rev-vdW-DF2 it grew the metal in 13 of 15 that did (7 if every adsorbate crowds every other, and 4 in RPBE), though two of those were only a Cu precursor's own decomposition. The count stayed at 13 until more of nitrogen's steps were added, which made it 14, but that came after these results had been seen, so the gain is no test. It grew the metal in just 2 of 12 more that had been set aside as poorer tests. It grew a conducting nitride in 2 of 10 that did, and only from 450 °C. Of 28 that gave an oxide, another nitride or nothing, it wrongly grew the conductor in 11 (4 with that crowding), and nothing in 14. With O₂ or O₃ as the only co-reactant, all 12 processes of Co, Cu, Ni and W really gave oxides, but it gave the metal in 7. It was off by a mean 122 K (23% of the absolute temperature; +89 K with its sign) in 11 lowest reported temperatures of growth, most of all on the nitrides, against 79 K for guessing their median. In 11 temperatures of decomposition, many only bounds and none on Cu or Ni, it was off by 264 K (51%; +264 K), or 135 K (26%; +84 K) with graphite, against 66 K. Those figures count as 650 °C the 2 that didn't grow below that, and the 7 that didn't decompose (1 with graphite)."], "members": [{"member": "Mo(110)", "note": "No temperature can be given in RPBE. The precursor's carbon has no sink in the model's main runs, so any that stays shuts the face, and limits the growth by assumption. A lack of deposition by the precursor alone, or a window's upper end, is therefore no sign that it's stable. In the other limit, if its carbon can also become graphite with no barrier, which may be too easy, the precursor alone first goes on depositing at 550 °C in rev-vdW-DF2. Only bare C atoms and chains become graphite, so any other fragments can jam the face, and delay that by over 100 K.", "rev-vdW-DF2": 823.0, "r²SCAN+rVV10": 873.0, "optB88-vdW": 823.0}, {"member": "Mo(111)", "note": "No temperature can be given in RPBE. The precursor's carbon has no sink in the model's main runs, so any that stays shuts the face, and limits the growth by assumption. A lack of deposition by the precursor alone, or a window's upper end, is therefore no sign that it's stable. In the other limit, if its carbon can also become graphite with no barrier, which may be too easy, the precursor alone first goes on depositing at 225 °C in rev-vdW-DF2. Only bare C atoms and chains become graphite, so any other fragments can jam the face, and delay that by over 100 K. Near or below the simulated amounts of N*, DFT's layers rebuild the face or react, so their saturation is unsure, and a real face may go on reacting.", "rev-vdW-DF2": 498.0, "r²SCAN+rVV10": 523.0, "optB88-vdW": 523.0}, {"member": "Mo(321)", "note": "No temperature can be given in RPBE. With shared crowding, 573 K. In the model all sites are alike, and each fragment and top has the best place that was found, so on this face every site can act as the step's edge, and the terraces have no paths of their own. The precursor's carbon has no sink in the model's main runs, so any that stays shuts the face, and limits the growth by assumption. A lack of deposition by the precursor alone, or a window's upper end, is therefore no sign that it's stable. In the other limit, if its carbon can also become graphite with no barrier, which may be too easy, the precursor alone first goes on depositing at 325 °C in rev-vdW-DF2. Only bare C atoms and chains become graphite, so any other fragments can jam the face, and delay that by over 100 K. Near or below the simulated amounts of C*, DFT's layers rebuild the face or react, so their saturation is unsure, and a real face may go on reacting.", "rev-vdW-DF2": 598.0, "r²SCAN+rVV10": 598.0, "optB88-vdW": 598.0}], "agreement": {"margin": 25.0, "all methods": {"on_each_member's_sign": {"agree": 3, "disagree": 0}, "on_each_pair's_order": {"agree": 3, "disagree": 0}}, "r²SCAN+rVV10 against rev-vdW-DF2": {"on_each_member's_sign": {"agree": 3, "disagree": 0}, "on_each_pair's_order": {"agree": 3, "disagree": 0}, "mean_difference": 25.0, "mean_absolute_difference_as_percent_of_the_mean_size": 3.9, "mean_absolute_difference_in_changes_between_members_as_percent_of_their_mean_size": 15.4}, "optB88-vdW against rev-vdW-DF2": {"on_each_member's_sign": {"agree": 3, "disagree": 0}, "on_each_pair's_order": {"agree": 3, "disagree": 0}, "mean_difference": 8.33, "mean_absolute_difference_as_percent_of_the_mean_size": 1.3, "mean_absolute_difference_in_changes_between_members_as_percent_of_their_mean_size": 7.7}}}, {"quantity": "the width of the film's window of self-limited growth up to 400 °C, in K (25 for each temperature in it)", "methods_and_checks": ["Our own mean-field simulations of thermal ALD on one face of the film, every 25 °C from 50 to 650 °C, with rate constants from plane-wave DFT: rev-vdW-DF2's structures and vibrations, and each functional's single points. Doses are 10 Pa of the precursor for 2 s and 100 Pa of each co-reactant for 10 s. optB88-vdW is close kin to rev-vdW-DF2, and RPBE has no dispersion, which can give a molecule a false barrier to landing. The model has only the film's own surface and buries free carbon only where a quantity says so, so it can miss the decomposition that ends a real window. It assumes that by-products never return, so that an uphill cycle can run, that a dose of Si or B limits itself, and that just one layer of a compound film can react in a cycle, and mixes freely. It also assumes that H and a co-reactant's own species don't crowd the precursor's, though in DFT's layers they do. Many windows rest on that, so a note gives rev-vdW-DF2's value with shared crowding where it differs. Each cycle has its own list of steps, whose choice can change a carbon-bearing precursor's growth hundreds of times, and decide whether there is any. A full layer can jam, since a step's products need their whole size in it, which can give a false lack of growth. Growth can be very sensitive to those sizes: making one residue 7% smaller cut one cycle's a hundredfold, and giving fragments that differ only in H their own sizes, in place of one, moved some onsets by over 200 K, in several functionals alike. Growth counts as the film's where it's near its composition, the precursor doesn't go on depositing with its residues, and no one foreign solid stays favoured, with over one atom a nm² of its foreign elements on the face, through all the doses (in unlimited growth, the precursor's) of the last cycle, or of most of the last ones where they swing. One usually is after some dose, so a real film may be impure. Growth doesn't count as self-limited where a longer dose of the precursor, or of a co-reactant with Al or Zn, was found to raise the deposit steeply, to several layers. All four functionals put every checked deposition from a halide, a carbonyl or RuO4 too far uphill, by about half of its enthalpy's mean size, so a lack of growth, or etching, may be false even where they agree. This model missed our pass mark against published processes (70% of each outcome right, and temperatures within 50 K, better than guessing their median and 75% in order). So did an earlier version, whose cases guided its changes. It ran at its own doses, on flat faces, and is fitted to no case, but wasn't built blind to any. Growth counted, self-limited or not, at any temperature that the paper tried, unless one foreign solid stayed favoured. The figures are rev-vdW-DF2's. Its new cases are too few for a pass. Of 6 processes that grew the metal, it grew it in 3, but all of those are just old cases with one more dose. In 6 that grew an oxide or a nitride, it grew no metal, but nothing else either. For 7 precursors, its temperatures of decomposition were a mean 219 K from the published ones (42% of the absolute temperature; +162 K with its sign), or 120 K (23%; +40 K) if their carbon can become graphite, against 85 K for guessing their median. Many of the published ones are only upper bounds, and one is disputed. On the old cases, which are no test of the changes, it grew the metal in 19 of the 24 that did (RPBE in 4, and rev-vdW-DF2 in 2 if every adsorbate crowds every other), and wrongly in 3 of the 11 that didn't. It was off by 78 K (16%; +58 K) in 18 lowest reported temperatures of growth, against 47 K for guessing, and by 267 K (50%; +255 K) in 8 of decomposition, or 126 K (24%; +37 K) with graphite, against 86 K. Temperatures outside 50 to 650 °C count as those ends, and without graphite 9 of the 15 precursors didn't decompose below 650 °C. Most of the processes that grew the metal burn the ligands of Ru, Rh or Ir, and none confirms the model's growth from a chloride, or of a silicide or an aluminide. The model also missed our pass mark on published processes for Co, Cu, Ni, Pt, W and four nitrides, with no silicide or aluminide among them. They were listed beforehand, but the model was then changed after runs on closely related cycles, and a few weren't calculated. In rev-vdW-DF2 it grew the metal in 13 of 15 that did (7 if every adsorbate crowds every other, and 4 in RPBE), though two of those were only a Cu precursor's own decomposition. The count stayed at 13 until more of nitrogen's steps were added, which made it 14, but that came after these results had been seen, so the gain is no test. It grew the metal in just 2 of 12 more that had been set aside as poorer tests. It grew a conducting nitride in 2 of 10 that did, and only from 450 °C. Of 28 that gave an oxide, another nitride or nothing, it wrongly grew the conductor in 11 (4 with that crowding), and nothing in 14. With O₂ or O₃ as the only co-reactant, all 12 processes of Co, Cu, Ni and W really gave oxides, but it gave the metal in 7. It was off by a mean 122 K (23% of the absolute temperature; +89 K with its sign) in 11 lowest reported temperatures of growth, most of all on the nitrides, against 79 K for guessing their median. In 11 temperatures of decomposition, many only bounds and none on Cu or Ni, it was off by 264 K (51%; +264 K), or 135 K (26%; +84 K) with graphite, against 66 K. Those figures count as 650 °C the 2 that didn't grow below that, and the 7 that didn't decompose (1 with graphite)."], "members": [{"member": "Mo(110)", "note": "The precursor's carbon has no sink in the model's main runs, so any that stays shuts the face, and limits the growth by assumption. A lack of deposition by the precursor alone, or a window's upper end, is therefore no sign that it's stable. In the other limit, if its carbon can also become graphite with no barrier, which may be too easy, the precursor alone first goes on depositing at 550 °C in rev-vdW-DF2. Only bare C atoms and chains become graphite, so any other fragments can jam the face, and delay that by over 100 K. Near or below the simulated amounts of O*, DFT's layers rebuild the face or react, so their saturation is unsure, and a real face may go on reacting.", "rev-vdW-DF2": 0.0, "r²SCAN+rVV10": 0.0, "optB88-vdW": 0.0, "RPBE": 0.0}, {"member": "Mo(111)", "note": "The precursor's carbon has no sink in the model's main runs, so any that stays shuts the face, and limits the growth by assumption. A lack of deposition by the precursor alone, or a window's upper end, is therefore no sign that it's stable. In the other limit, if its carbon can also become graphite with no barrier, which may be too easy, the precursor alone first goes on depositing at 225 °C in rev-vdW-DF2. Only bare C atoms and chains become graphite, so any other fragments can jam the face, and delay that by over 100 K. At 225 to 250 °C in optB88-vdW the cycles don't settle, but swing, and their mean is given. Such swings need the model's uniform layer, and may not be real. Near or below the simulated amounts of N* and O*, DFT's layers rebuild the face or react, so their saturation is unsure, and a real face may go on reacting.", "rev-vdW-DF2": 0.0, "r²SCAN+rVV10": 0.0, "optB88-vdW": 0.0, "RPBE": 0.0}, {"member": "Mo(321)", "note": "With shared crowding, 0 K. The precursor's own deposition leaves 0 K of rev-vdW-DF2's window if its carbon can also become graphite with no barrier. At 400 °C rev-vdW-DF2 favours solid MoC after Mo((CH3)3CN)2(N(CH3)2)2, by 0.27 eV an atom; and MoO2 after HCOOH, by 0.60 eV an atom. The model keeps such atoms on top, for another dose to remove, so a real film may be less pure, or that solid. In the model all sites are alike, and each fragment and top has the best place that was found, so on this face every site can act as the step's edge, and the terraces have no paths of their own. The precursor's carbon has no sink in the model's main runs, so any that stays shuts the face, and limits the growth by assumption. A lack of deposition by the precursor alone, or a window's upper end, is therefore no sign that it's stable. In the other limit, if its carbon can also become graphite with no barrier, which may be too easy, the precursor alone first goes on depositing at 325 °C in rev-vdW-DF2. Only bare C atoms and chains become graphite, so any other fragments can jam the face, and delay that by over 100 K. Near or below the simulated amounts of C* and O*, DFT's layers rebuild the face or react, so their saturation is unsure, and a real face may go on reacting.", "rev-vdW-DF2": 50.0, "r²SCAN+rVV10": 25.0, "optB88-vdW": 50.0, "RPBE": 0.0}], "agreement": {"margin": 25.0, "all methods but RPBE": {"on_each_member's_sign": {"agree": 0, "disagree": 0, "too_close_to_tell": 3}, "on_each_pair's_order": {"agree": 0, "disagree": 0, "too_close_to_tell": 3}}, "all methods": {"on_each_member's_sign": {"agree": 0, "disagree": 0, "too_close_to_tell": 3}, "on_each_pair's_order": {"agree": 0, "disagree": 0, "too_close_to_tell": 3}}, "r²SCAN+rVV10 against rev-vdW-DF2": {"on_each_member's_sign": {"agree": 0, "disagree": 0, "too_close_to_tell": 3}, "on_each_pair's_order": {"agree": 0, "disagree": 0, "too_close_to_tell": 3}, "mean_difference": -8.33, "mean_absolute_difference_as_percent_of_the_mean_size": null, "mean_absolute_difference_in_changes_between_members_as_percent_of_their_mean_size": 50.0}, "optB88-vdW against rev-vdW-DF2": {"on_each_member's_sign": {"agree": 1, "disagree": 0, "too_close_to_tell": 2}, "on_each_pair's_order": {"agree": 2, "disagree": 0, "too_close_to_tell": 1}, "mean_difference": 0.0, "mean_absolute_difference_as_percent_of_the_mean_size": null, "mean_absolute_difference_in_changes_between_members_as_percent_of_their_mean_size": 0.0}, "RPBE against rev-vdW-DF2": {"on_each_member's_sign": {"agree": 0, "disagree": 0, "too_close_to_tell": 3}, "on_each_pair's_order": {"agree": 0, "disagree": 0, "too_close_to_tell": 3}, "mean_difference": -16.7, "mean_absolute_difference_as_percent_of_the_mean_size": null, "mean_absolute_difference_in_changes_between_members_as_percent_of_their_mean_size": 100.0}}}]}